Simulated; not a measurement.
{"material": "I4₁/amd MoB(001) on P4₂/mnm MgTa₂O₆(100)", "family": "metals on semiconductors and insulators", "design": {"substrate": "MgTa2O6", "film": "MoB", "fit": 1}, "method": "One abrupt interface between two stoichiometric slabs in vacuum, at 0 K, with the film strained to the substrate. Indices are on the axes of each space group's standard setting. Each crystal was relaxed beforehand in r²SCAN+rVV10 in VASP. The learned potential PET-MAD ranked its faces and endings, and with D3 chose the arrangement, and but for magnetic metals and some other magnets set the film's thinning and inner displacements and each slab's far face, which DFT holds as they are. r²SCAN+rVV10 in our DFT code (PAW, 480 eV, dipole correction) relaxed up to 6 Å on each side of the interface, and the same atoms of each slab alone, for up to three pairs of endings. The values are those of the pair with the highest work of separation less the cost of its two cuts, which is the potential's less what the bare slabs gain in DFT. Band edges are those of the unstrained bulk crystals in HSE06, plus any spin–orbit shift from r²SCAN in VASP, lined up by the atoms' potentials in each slab's middle, and followed to the interface along any field there.", "check_against_measurements": {"summary": "The barriers were compared with published measurements on 249 pairs, whatever face was measured and with a pair's two barriers related by its measured gap, and were 0.45 eV off for electrons and 0.53 for holes (root mean square), with the largest misses on wide gaps. Their differences between two substrates under one metal beat predicting none, though for electrons only narrowly without the gaps of over 5 eV, but those between two metals on one substrate didn't: they were 0.44 eV off against 0.38, though 70% of those measured at 0.2 eV or more had the right sign. The works were compared with those of 62 pairs, mostly from liquid drops on ceramics or glass and then raised by 28% (the median by which the solid metals' calculated surface energies exceed their liquids' measured surface tensions), and were 0.76 J/m² too high on average, most of all on nitrides, SiC and diamond, and their differences were worse than predicting none (1.04 against 0.54 J/m²). The dipole is unchecked. Where two metals' barriers were calculated to differ by 0.65 eV or more, the measured difference was typically a third of that, so a ranking of metals is the calculation's, and may not hold in real contacts. The 25 electron barriers that were calculated at 0.6 eV or less, with 1.5 eV or more for holes, were 0.5 eV too low on average. About a fifth of the library was added after this comparison: most of its magnets, ordered alloys and semimetals, every crystal of over 24 atoms, and those with Pr, Nd or a noble gas. Eleven electron barriers with those metals, seven of them Cr's, were then 0.77 eV off, or 0.43 without Cr on BN, which was 2.2 eV too low. Three more were stopped unfinished.", "properties": {"electron barrier": {"bar": "missed, with an error in a change of substrate of 0.63 eV, against a bar of 0.40 and 1.31 for predicting no change", "least_change_taken_as_resolved": "0.65 eV"}, "hole barrier": {"bar": "missed, with an error in a change of substrate of 0.80 eV, against a bar of 0.40 and 1.71 for predicting no change", "least_change_taken_as_resolved": "0.8 eV"}}, "failed": {"a barrier's change between two metals on one substrate": "an error of 0.44 eV, against a bar of 0.40 and 0.38 for predicting no change", "work of separation": "an error in a change of 1.04 J/m², against a bar of 0.45 and 0.54 for predicting no change"}}, "known_limit": "Against measurements of liquid metals on crystals with a gap, this method's works of separation did worse than predicting no change. They are those of ideal, clean faces, and can be many times the measured ones, above all on diamond, SiC and nitrides.", "warnings": ["Nothing tests how far the two crystals would react in time, or whether this interface could be grown. Other faces, endings or oxygen contents can give very different values."], "substrate": {"formula": "MgTa2O6", "space_group": "P4_2/mnm", "lattice_lengths_A": [4.706, 4.706, 9.176], "face": "(100)", "cells_in_the_ending": 1, "outer_planes_before_relaxing": "O₃, MgTa₂ at 1.0 Å, O₃ at 1.9 Å, O₃ at 2.4 Å", "on_the_relaxed_bare_face": "each element's outermost atom lies at a depth of 0.0 Å for O, 1.0 Å for Mg and 1.1 Å for Ta", "hse06_gap_eV": 4.44, "r2scan_rvv10_gap_without_spin_orbit_coupling_eV": 3.41, "spin_orbit_coupling_included": true, "bare_ionisation_energy_eV": 9.03, "bare_electron_affinity_eV": 4.58}, "film": {"formula": "MoB", "space_group": "I4_1/amd", "lattice_lengths_A": [3.115, 3.115, 16.951], "face": "(001)", "cells_in_the_ending": 1, "outer_planes_before_relaxing": "B, Mo at 0.7 Å, Mo at 2.5 Å", "on_the_relaxed_bare_face": "each element's outermost atom lies at a depth of 0.0 Å for B and 0.4 Å for Mo", "note": "The lattice lengths are the unstrained crystal's, and the bare levels the strained film's.", "bare_work_function_eV": 4.66}, "fit": "9 cells of MoB(001) on 2 of MgTa₂O₆(100), with [100] along [001], in 86.4 Å² and 252 atoms; the film is strained by +0.7% and −1.8% in the plane and +0.6% along its normal", "values": {"electron_barrier_eV": 0.92, "hole_barrier_eV": 3.52, "work_of_separation_J_per_m2": 1.27, "shortest_distance_across_A": 2.08, "interface_dipole_eV": -0.84}, "standard_errors": {}, "definitions": {"electron_barrier_eV": "The substrate's conduction edge less the Fermi level.", "hole_barrier_eV": "The Fermi level less the substrate's valence edge.", "work_of_separation_J_per_m2": "The energy to part the interface into two relaxed slabs, with the film still strained.", "shortest_distance_across_A": "The shortest distance between an atom of the substrate and one of the film.", "interface_dipole_eV": "How far joining raises the film's levels against the substrate's, from where a common vacuum level puts them."}, "search": ["the learned potential PET-MAD, with D3's dispersion, relaxed 32 placings, and has a work of separation of 1.27 J/m² for this one", "MgTa₂O₆ ends, before relaxing and in one cell of its face, in O₃, MgTa₂ at 1.0 Å, O₃ at 1.9 Å, O₃ at 2.4 Å", "MoB ends, before relaxing and in one cell of its face, in B, Mo at 0.7 Å, Mo at 2.5 Å"], "other_endings": [], "bonding": "shortest distance across 2.08 Å (Mo–O, the film's atom first); contacts within 1.17 times their covalent radii and 0.7 Å of both atoms' shortest: Mo–O 6.9 per nm² at 2.08–2.16 Å, B–Ta 3.5 per nm² at 2.36–2.61 Å", "structure": {"cell_A": [[0.0, 9.176, 0.0], [-9.411, 0.0, 0.0], [0.0, 0.0, 44.8]], "symbols": "O O O Mg Ta Ta O O O O O O Mg Ta Ta O O O O O O Mg Ta Ta O O O O O O Mg Ta Ta O O O O O O Mg Ta Ta O O O O O O Mg Ta Ta O O O O O O Mg Ta Ta O O O O O O Mg Ta Ta O O O O O O Mg Ta Ta O O O O O O Mg Ta Ta O O O O O O Mg Ta Ta O O O O O O Mg Ta Ta O O O O O O Mg Ta Ta O O O O O O Mg Ta Ta O O O O O O Mg Ta Ta O O O O O O Mg Ta Ta O O O B Mo Mo B B Mo Mo B B Mo Mo B B Mo Mo B B Mo Mo B B Mo Mo B B Mo Mo B B Mo Mo B B Mo Mo B B Mo Mo B B Mo Mo B B Mo Mo B B Mo Mo B B Mo Mo B B Mo Mo B B Mo Mo B B Mo Mo B B Mo Mo B B Mo Mo B B Mo Mo B B Mo Mo B B Mo Mo B B Mo Mo B B Mo Mo B B Mo Mo B B Mo Mo B B Mo Mo B", "substrate_atoms": 144, "positions_from_the_learned_potential_A": [[-1.88, 6.27, 6.78], [-1.88, 2.91, 6.78], [-1.57, 9.18, 6.91], [-2.35, 4.59, 7.75], [-2.25, 1.53, 7.88], [-2.25, 7.65, 7.88], [-3.5, 9.17, 8.5], [-3.47, 2.95, 8.74], [-3.47, 6.23, 8.74], [-1.01, 7.59, 9.29], [-1.01, 1.59, 9.29], [-0.96, 4.59, 9.33], [-4.67, 9.17, 10.17], [-4.69, 6.11, 10.2], [-4.69, 3.07, 10.2], [-3.81, 4.59, 11.09], [-3.76, 1.61, 11.13], [-3.77, 7.57, 11.14], [-1.42, 6.2, 11.61], [-1.42, 2.98, 11.61], [-1.46, 0.0, 11.66], [-2.35, 4.59, 12.55], [-2.35, 1.54, 12.55], [-2.35, 7.64, 12.55], [-3.25, 0.0, 13.45], [-3.3, 2.98, 13.5], [-3.3, 6.19, 13.5], [-0.95, 7.57, 13.96], [-0.95, 1.6, 13.96], [-0.9, 4.59, 14.01], [-4.71, 0.0, 14.91], [-4.71, 6.13, 14.91], [-4.71, 3.05, 14.91], [-3.81, 4.59, 15.8], [-3.76, 1.6, 15.86], [-3.76, 7.57, 15.86], [-1.4, 6.19, 16.31], [-1.4, 2.98, 16.31], [-1.46, 0.0, 16.36], [-2.35, 4.59, 17.26], [-2.35, 1.54, 17.26], [-2.35, 7.64, 17.26], [-3.25, 0.0, 18.16], [-3.3, 2.98, 18.21], [-3.3, 6.19, 18.21], [-0.95, 7.57, 18.66], [-0.95, 1.6, 18.66], [-0.9, 4.59, 18.72], [-4.71, 0.0, 19.61], [-4.71, 6.13, 19.61], [-4.71, 3.05, 19.61], [-3.82, 4.59, 20.49], [-3.76, 1.6, 20.49], [-3.77, 7.62, 20.45], [-1.42, 6.19, 21.0], [-1.44, 3.0, 20.99], [-1.44, 0.05, 21.05], [-2.41, 4.6, 21.92], [-2.43, 1.62, 21.94], [-2.4, 7.72, 21.79], [-3.36, 0.0, 22.69], [-3.46, 3.01, 22.81], [-3.4, 6.22, 22.78], [-1.1, 7.6, 23.24], [-1.13, 1.69, 23.41], [-1.07, 4.53, 23.4], [-4.54, 0.0, 24.31], [-4.42, 6.17, 24.41], [-4.5, 3.01, 24.54], [-3.28, 4.59, 24.93], [-3.35, 1.52, 24.99], [-3.33, 7.64, 25.01], [-6.59, 6.27, 6.78], [-6.58, 2.91, 6.78], [-6.28, 9.18, 6.91], [-7.06, 4.59, 7.75], [-6.95, 1.53, 7.88], [-6.95, 7.65, 7.88], [-8.21, 9.17, 8.5], [-8.17, 2.95, 8.74], [-8.17, 6.23, 8.74], [-5.72, 7.59, 9.29], [-5.72, 1.59, 9.29], [-5.67, 4.59, 9.33], [-9.37, 9.17, 10.17], [-9.4, 6.11, 10.2], [-9.4, 3.07, 10.2], [-8.51, 4.59, 11.09], [-8.47, 1.61, 11.13], [-8.47, 7.57, 11.14], [-6.13, 6.2, 11.61], [-6.13, 2.98, 11.61], [-6.17, 0.0, 11.66], [-7.06, 4.59, 12.55], [-7.06, 1.54, 12.55], [-7.06, 7.64, 12.55], [-7.96, 0.0, 13.45], [-8.01, 2.98, 13.5], [-8.01, 6.19, 13.5], [-5.66, 7.57, 13.96], [-5.66, 1.6, 13.96], [-5.6, 4.59, 14.01], [0.0, 0.0, 14.91], [0.0, 6.13, 14.91], [0.0, 3.05, 14.91], [-8.51, 4.59, 15.8], [-8.46, 1.6, 15.86], [-8.46, 7.57, 15.86], [-6.11, 6.19, 16.31], [-6.11, 2.98, 16.31], [-6.16, 0.0, 16.36], [-7.06, 4.59, 17.26], [-7.06, 1.54, 17.26], [-7.06, 7.64, 17.26], [-7.96, 0.0, 18.16], [-8.01, 2.98, 18.21], [-8.01, 6.19, 18.21], [-5.66, 7.57, 18.66], [-5.66, 1.6, 18.66], [-5.6, 4.59, 18.72], [0.0, 0.0, 19.61], [0.0, 6.13, 19.61], [0.0, 3.05, 19.61], [-8.52, 4.59, 20.53], [-8.43, 1.66, 20.66], [-8.39, 7.55, 20.61], [-6.01, 6.2, 21.14], [-6.07, 2.97, 21.18], [-6.06, 0.05, 21.21], [-6.93, 4.6, 22.1], [-7.12, 1.65, 22.17], [-6.92, 7.73, 21.96], [-7.96, 9.15, 22.88], [-8.08, 3.0, 23.11], [-7.98, 6.15, 22.84], [-5.7, 7.52, 23.61], [-5.73, 1.67, 23.7], [-5.62, 4.6, 23.87], [-0.17, 9.14, 24.12], [-0.05, 6.11, 23.92], [-0.18, 3.02, 24.54], [-8.8, 4.74, 25.15], [-8.8, 1.42, 25.14], [-9.07, 7.47, 25.18], [-1.49, 6.1, 38.02], [-9.34, 7.63, 37.69], [-1.49, 6.1, 35.79], [-9.34, 7.62, 35.15], [-1.49, 7.63, 34.07], [-9.34, 9.16, 33.37], [-1.51, 7.63, 31.59], [-9.36, 9.16, 30.9], [-3.05, 7.63, 29.83], [-1.5, 9.15, 29.12], [-3.1, 7.64, 27.06], [-1.49, 9.15, 26.94], [-1.49, 9.16, 38.02], [-9.34, 1.51, 37.69], [-1.49, 9.15, 35.79], [-9.34, 1.51, 35.15], [-1.49, 1.51, 34.07], [-9.34, 3.04, 33.37], [-1.51, 1.52, 31.57], [-9.37, 3.04, 30.88], [-3.05, 1.51, 29.82], [-1.5, 3.04, 29.05], [-3.1, 1.51, 27.03], [-1.44, 3.04, 26.73], [-1.49, 3.04, 38.02], [-9.34, 4.57, 37.69], [-1.49, 3.04, 35.79], [-9.34, 4.57, 35.15], [-1.49, 4.57, 34.07], [-9.34, 6.1, 33.37], [-1.51, 4.56, 31.58], [-9.36, 6.09, 30.91], [-3.05, 4.56, 29.82], [-1.49, 6.1, 29.14], [-3.09, 4.58, 27.04], [-1.5, 6.09, 26.97], [-7.77, 6.1, 38.02], [-6.2, 7.63, 37.69], [-7.77, 6.1, 35.79], [-6.2, 7.62, 35.15], [-7.77, 7.63, 34.07], [-6.2, 9.16, 33.37], [-7.76, 7.63, 31.61], [-6.18, 9.16, 30.87], [-9.37, 7.63, 29.88], [-7.8, 9.15, 29.23], [-9.31, 7.61, 27.17], [-7.71, 9.14, 27.1], [-7.77, 9.16, 38.02], [-6.2, 1.51, 37.69], [-7.77, 9.15, 35.79], [-6.2, 1.51, 35.15], [-7.77, 1.51, 34.07], [-6.2, 3.04, 33.37], [-7.77, 1.51, 31.6], [-6.18, 3.04, 30.85], [-9.37, 1.51, 29.85], [-7.8, 3.04, 29.2], [-9.28, 1.5, 27.15], [-7.71, 3.04, 27.04], [-7.77, 3.04, 38.02], [-6.2, 4.57, 37.69], [-7.77, 3.04, 35.79], [-6.2, 4.57, 35.15], [-7.77, 4.57, 34.07], [-6.2, 6.1, 33.37], [-7.76, 4.56, 31.6], [-6.17, 6.09, 30.87], [-9.37, 4.56, 29.85], [-7.79, 6.1, 29.25], [-9.28, 4.58, 27.19], [-7.71, 6.11, 27.14], [-4.63, 6.1, 38.02], [-3.06, 7.63, 37.69], [-4.63, 6.1, 35.79], [-3.06, 7.62, 35.15], [-4.63, 7.63, 34.07], [-3.06, 9.16, 33.37], [-4.62, 7.62, 31.57], [-3.05, 9.16, 30.86], [-6.18, 7.63, 29.82], [-4.59, 9.16, 29.14], [-6.2, 7.63, 27.29], [-4.7, 9.16, 26.93], [-4.63, 9.16, 38.02], [-3.06, 1.51, 37.69], [-4.63, 9.15, 35.79], [-3.06, 1.51, 35.15], [-4.63, 1.51, 34.07], [-3.06, 3.04, 33.37], [-4.62, 1.52, 31.57], [-3.05, 3.04, 30.83], [-6.19, 1.51, 29.81], [-4.59, 3.04, 29.09], [-6.21, 1.5, 27.29], [-4.71, 3.04, 26.86], [-4.63, 3.04, 38.02], [-3.06, 4.57, 37.69], [-4.63, 3.04, 35.79], [-3.06, 4.57, 35.15], [-4.63, 4.57, 34.07], [-3.06, 6.1, 33.37], [-4.62, 4.56, 31.56], [-3.06, 6.09, 30.85], [-6.18, 4.57, 29.81], [-4.59, 6.1, 29.1], [-6.21, 4.57, 27.27], [-4.72, 6.1, 26.84]], "relaxed_positions_A": [[-1.88, 6.27, 6.78], [-1.88, 2.91, 6.78], [-1.57, 9.18, 6.91], [-2.35, 4.59, 7.75], [-2.25, 1.53, 7.88], [-2.25, 7.65, 7.88], [-3.5, 9.17, 8.5], [-3.47, 2.95, 8.74], [-3.47, 6.23, 8.74], [-1.01, 7.59, 9.29], [-1.01, 1.59, 9.29], [-0.96, 4.59, 9.33], [-4.67, 9.17, 10.17], [-4.69, 6.11, 10.2], [-4.69, 3.07, 10.2], [-3.81, 4.59, 11.09], [-3.76, 1.61, 11.13], [-3.77, 7.57, 11.14], [-1.42, 6.2, 11.61], [-1.42, 2.98, 11.61], [-1.46, 0.0, 11.66], [-2.35, 4.59, 12.55], [-2.35, 1.54, 12.55], [-2.35, 7.64, 12.55], [-3.25, 0.0, 13.45], [-3.3, 2.98, 13.5], [-3.3, 6.19, 13.5], [-0.95, 7.57, 13.96], [-0.95, 1.6, 13.96], [-0.9, 4.59, 14.01], [-4.71, 0.0, 14.91], [-4.71, 6.13, 14.91], [-4.71, 3.05, 14.91], [-3.81, 4.59, 15.8], [-3.76, 1.6, 15.86], [-3.76, 7.57, 15.86], [-1.4, 6.19, 16.31], [-1.4, 2.98, 16.31], [-1.46, 0.0, 16.36], [-2.35, 4.59, 17.26], [-2.35, 1.54, 17.26], [-2.35, 7.64, 17.26], [-3.25, 0.0, 18.16], [-3.3, 2.98, 18.21], [-3.3, 6.19, 18.21], [-0.95, 7.57, 18.66], [-0.95, 1.6, 18.66], [-0.9, 4.59, 18.72], [-4.71, 0.0, 19.61], [-4.71, 6.13, 19.61], [-4.71, 3.05, 19.61], [-3.8, 4.59, 20.47], [-3.76, 1.6, 20.48], [-3.77, 7.61, 20.45], [-1.42, 6.2, 20.98], [-1.44, 2.99, 20.98], [-1.44, 0.03, 21.05], [-2.4, 4.61, 21.93], [-2.44, 1.62, 21.95], [-2.39, 7.71, 21.82], [-3.37, 0.01, 22.67], [-3.45, 3.01, 22.8], [-3.4, 6.2, 22.76], [-1.14, 7.57, 23.29], [-1.13, 1.68, 23.38], [-1.09, 4.55, 23.45], [-4.55, 0.01, 24.3], [-4.43, 6.17, 24.38], [-4.48, 3.02, 24.54], [-3.32, 4.6, 24.94], [-3.39, 1.52, 24.99], [-3.4, 7.64, 25.01], [-6.59, 6.27, 6.78], [-6.58, 2.91, 6.78], [-6.28, 9.18, 6.91], [-7.06, 4.59, 7.75], [-6.95, 1.53, 7.88], [-6.95, 7.65, 7.88], [-8.21, 9.17, 8.5], [-8.17, 2.95, 8.74], [-8.17, 6.23, 8.74], [-5.72, 7.59, 9.29], [-5.72, 1.59, 9.29], [-5.67, 4.59, 9.33], [-9.37, 9.17, 10.17], [-9.4, 6.11, 10.2], [-9.4, 3.07, 10.2], [-8.51, 4.59, 11.09], [-8.47, 1.61, 11.13], [-8.47, 7.57, 11.14], [-6.13, 6.2, 11.61], [-6.13, 2.98, 11.61], [-6.17, 0.0, 11.66], [-7.06, 4.59, 12.55], [-7.06, 1.54, 12.55], [-7.06, 7.64, 12.55], [-7.96, 0.0, 13.45], [-8.01, 2.98, 13.5], [-8.01, 6.19, 13.5], [-5.66, 7.57, 13.96], [-5.66, 1.6, 13.96], [-5.6, 4.59, 14.01], [0.0, 0.0, 14.91], [0.0, 6.13, 14.91], [0.0, 3.05, 14.91], [-8.51, 4.59, 15.8], [-8.46, 1.6, 15.86], [-8.46, 7.57, 15.86], [-6.11, 6.19, 16.31], [-6.11, 2.98, 16.31], [-6.16, 0.0, 16.36], [-7.06, 4.59, 17.26], [-7.06, 1.54, 17.26], [-7.06, 7.64, 17.26], [-7.96, 0.0, 18.16], [-8.01, 2.98, 18.21], [-8.01, 6.19, 18.21], [-5.66, 7.57, 18.66], [-5.66, 1.6, 18.66], [-5.6, 4.59, 18.72], [0.0, 0.0, 19.61], [0.0, 6.13, 19.61], [0.0, 3.05, 19.61], [-8.51, 4.59, 20.52], [-8.43, 1.66, 20.64], [-8.4, 7.55, 20.59], [-6.02, 6.2, 21.11], [-6.06, 2.98, 21.14], [-6.08, 0.04, 21.2], [-6.94, 4.6, 22.12], [-7.08, 1.63, 22.15], [-6.95, 7.71, 21.98], [-7.98, 9.17, 22.87], [-8.07, 3.01, 23.07], [-8.02, 6.16, 22.85], [-5.72, 7.52, 23.58], [-5.73, 1.67, 23.65], [-5.64, 4.59, 23.86], [-0.18, 9.14, 24.14], [-0.03, 6.13, 24.03], [-0.13, 3.02, 24.48], [-8.73, 4.69, 25.14], [-8.84, 1.43, 25.15], [-8.96, 7.53, 25.17], [-1.46, 6.11, 38.01], [-9.31, 7.63, 37.68], [-1.46, 6.1, 35.78], [-9.31, 7.63, 35.14], [-1.46, 7.63, 34.06], [-9.31, 9.16, 33.36], [-1.47, 7.63, 31.58], [-9.33, 9.16, 30.88], [-3.02, 7.64, 29.81], [-1.47, 9.16, 29.13], [-3.07, 7.64, 27.11], [-1.47, 9.15, 26.89], [-1.46, 9.17, 38.01], [-9.31, 1.52, 37.68], [-1.46, 9.16, 35.78], [-9.31, 1.52, 35.14], [-1.46, 1.52, 34.06], [-9.31, 3.05, 33.36], [-1.47, 1.53, 31.57], [-9.33, 3.05, 30.86], [-3.02, 1.52, 29.8], [-1.47, 3.04, 29.04], [-3.06, 1.52, 27.08], [-1.43, 3.05, 26.74], [-1.46, 3.05, 38.01], [-9.31, 4.58, 37.68], [-1.46, 3.04, 35.78], [-9.31, 4.57, 35.14], [-1.46, 4.57, 34.06], [-9.31, 6.11, 33.36], [-1.48, 4.57, 31.57], [-9.33, 6.1, 30.88], [-3.02, 4.57, 29.79], [-1.47, 6.11, 29.12], [-3.07, 4.58, 27.09], [-1.46, 6.11, 26.88], [-7.74, 6.11, 38.01], [-6.17, 7.63, 37.68], [-7.74, 6.1, 35.78], [-6.17, 7.63, 35.14], [-7.74, 7.63, 34.06], [-6.17, 9.16, 33.36], [-7.73, 7.64, 31.6], [-6.16, 9.17, 30.87], [-9.32, 7.63, 29.84], [-7.77, 9.16, 29.2], [-9.28, 7.63, 27.22], [-7.7, 9.15, 26.99], [-7.74, 9.17, 38.01], [-6.17, 1.52, 37.68], [-7.74, 9.16, 35.78], [-6.17, 1.52, 35.14], [-7.74, 1.52, 34.06], [-6.17, 3.05, 33.36], [-7.74, 1.52, 31.59], [-6.15, 3.05, 30.86], [-9.33, 1.52, 29.82], [-7.76, 3.05, 29.2], [-9.26, 1.51, 27.2], [-7.69, 3.04, 27.03], [-7.74, 3.05, 38.01], [-6.17, 4.58, 37.68], [-7.74, 3.04, 35.78], [-6.17, 4.57, 35.14], [-7.74, 4.57, 34.06], [-6.17, 6.11, 33.36], [-7.74, 4.57, 31.6], [-6.15, 6.1, 30.87], [-9.33, 4.57, 29.82], [-7.75, 6.1, 29.22], [-9.26, 4.58, 27.21], [-7.7, 6.12, 27.06], [-4.6, 6.11, 38.01], [-3.03, 7.63, 37.68], [-4.6, 6.1, 35.78], [-3.03, 7.63, 35.14], [-4.6, 7.63, 34.06], [-3.03, 9.16, 33.36], [-4.6, 7.63, 31.58], [-3.03, 9.17, 30.86], [-6.16, 7.63, 29.81], [-4.57, 9.17, 29.15], [-6.19, 7.65, 27.31], [-4.66, 9.17, 26.96], [-4.6, 9.17, 38.01], [-3.03, 1.52, 37.68], [-4.6, 9.16, 35.78], [-3.03, 1.52, 35.14], [-4.6, 1.52, 34.06], [-3.03, 3.05, 33.36], [-4.59, 1.52, 31.58], [-3.02, 3.05, 30.82], [-6.16, 1.52, 29.8], [-4.57, 3.05, 29.1], [-6.19, 1.5, 27.3], [-4.68, 3.05, 26.89], [-4.6, 3.05, 38.01], [-3.03, 4.58, 37.68], [-4.6, 3.04, 35.78], [-3.03, 4.57, 35.14], [-4.6, 4.57, 34.06], [-3.03, 6.11, 33.36], [-4.59, 4.57, 31.57], [-3.03, 6.1, 30.84], [-6.16, 4.57, 29.81], [-4.57, 6.1, 29.11], [-6.19, 4.58, 27.3], [-4.68, 6.11, 26.88]], "largest_force_eV_per_A": 0.06}, "run_times": ["structure search with the learned potential PET-MAD and D3 (252 atoms): 404 s on 16 vCPUs (AMD EPYC).", "r²SCAN+rVV10 potentials and edges of a bulk crystal in our DFT code (18 atoms): 7 s on 16 vCPUs (AMD EPYC).", "HSE06 band edges of a bulk crystal in our DFT code (18 atoms): 15 s on 16 vCPUs (Intel Xeon).", "r²SCAN+rVV10 relaxation of a slab in our DFT code, 3 runs (108 to 252 atoms): 68 to 1,071 s each on 16 vCPUs (AMD EPYC).", "r²SCAN+rVV10 single point of a slab in our DFT code (252 atoms): 314 s on 60 vCPUs (AMD EPYC).", "r²SCAN+rVV10 single point of a slab in our DFT code, 2 runs (108 to 144 atoms): 120 to 199 s each on 16 vCPUs (Intel Xeon)."]}